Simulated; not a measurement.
{"property": "nucleation of a metal on a surface: a small cluster, flat against heaped", "metal": "Co", "atoms": 4, "substrate": "graphene", "series": ["Co clusters on graphene, by the number of atoms", "Clusters of 4 atoms on graphene, by the metal", "Clusters of 4 Co atoms, by the substrate"], "slab": "It's one free-standing layer. Its cell has 50 atoms.", "method": "Plane-wave PAW DFT, with a dipole correction, a 4×4 k-mesh and 0.05 eV of Gaussian smearing, from which the energies are extrapolated to none. r²SCAN+rVV10 (cutoff 510 eV) chose the structures. PBEsol (420 eV) and rev-vdW-DF2 (420 eV) relaxed those again wherever they give a value, with no wider search. Each of these has its own lattice constant. In the DFT code each final energy had a search for lower electronic states with collinear spins, which doesn't try every magnetic order. There is no spin–orbit, zero-point or thermal term, and no vibrations were calculated. The free atom is in each method's lowest state, which needn't be the real atom's.", "search": "The learned potentials PET-MAD-S v1.6.0 and PET-OMat-S v1.0.0 (with D3) and a third one relaxed 450 random, grown and altered starts, and any that split or came within 4.3 Å of its periodic image was dropped. r²SCAN+rVV10 at 450 eV on a 2×2 k-mesh shifted off Γ began to relax 18 of their low structures, and went on with 8, of which 4 had the full settings. A potential also chose some of the relaxations' steps, but every structure here ends on DFT's own forces (at most 0.06 eV/Å, or 0.08 in the other relaxed methods).", "definitions": "A cluster is heaped if an atom sits on top of others, or stands over 1.2 Å above one and clearly further from the slab, so an upright one counts. Any other is called flat, and can be tilted, puckered or even three-dimensional. Either may be a saddle. One under which a bond of the slab has parted counts apart, as reacted. Reactions, alloying and defects weren't searched for. But for their difference, the energies are of the lower of flat and heaped, and a positive binding is a gain.", "known_errors": "This method missed our own marks against measurements. In r²SCAN+rVV10, dimers' binding on metals had a median error of 47% (0.09 eV; always guessing the measured median gives 34%), too strong in 6 of 14, with the right sign in 10 of 11 changes over 0.1 eV. Lone atoms' binding, nearly all on metals, had a median error of 26% (0.53 eV; always guessing the measured median gives 15%), too strong in 21 of 26, with the right sign in 48 of 62 changes over 0.1 eV. Whether the flat cluster of six is the lower gave the observed wetting in 50 of 59 pairs, and wrongly said 'wets' in 9 and 'does not wet' in 0, while guessing that metals alone are wetted gets 50. No nitride, silica or passivated face was among these. A search of twice the effort from another seed, on 25 random pairs of this sort, ended over 0.1 eV lower for 8 of 129 structures and as much higher for 1 (by at most 1.2 eV, or 11% of that one's binding against free atoms). It found 6 forms that the first hadn't, and missed 3. With a denser mesh (and a metal one layer thicker) or a wider sheet, the binding per atom of 12 clusters of four against free atoms moved by at most 0.09 eV (2%). Heaped less flat moved by at most 0.11 eV (10% of its mean size), but for one case whose new search missed the lowest heap, by 2.0 eV.", "energies_eV": {"heaped less flat, for the whole cluster (positive if flat is lower)": {"r²SCAN+rVV10": -0.99, "PBEsol": -1.0, "rev-vdW-DF2": -1.0}, "binding per atom, against lone adatoms": {"r²SCAN+rVV10": 1.43, "PBEsol": 1.38, "rev-vdW-DF2": 1.47}, "binding of the last atom, against a lone adatom": {"r²SCAN+rVV10": 1.97, "PBEsol": 2.08, "rev-vdW-DF2": 2.16}, "energy per atom over the bulk metal": {"r²SCAN+rVV10": 2.66, "PBEsol": 2.68, "rev-vdW-DF2": 2.54}, "binding per atom, against free atoms": {"r²SCAN+rVV10": 2.24, "PBEsol": 3.14, "rev-vdW-DF2": 2.63}, "binding against two clusters, of 2 and 2 atoms": {"r²SCAN+rVV10": 1.98, "PBEsol": 2.91, "rev-vdW-DF2": 2.35}}, "agreement_on_the_sign": {"heaped less flat, for the whole cluster (positive if flat is lower)": "all 3 methods agree", "binding per atom, against lone adatoms": "all 3 methods agree"}, "structures_in_r²SCAN+rVV10": {"surface_cell_ang": [[12.27, 0.0], [6.14, 10.63]], "flat": {"shape": "planar", "raised_atoms": 0, "distances_between_neighbours_ang": [2.29, 2.31, 2.31, 2.42, 2.44], "each_atom's_nearest_in_the_slab_ang": ["C 2.09, C 2.28, C 2.40", "C 2.08, C 2.19", "C 2.09, C 2.21", "C 2.10, C 2.30, C 2.35"], "heights_over_the_clean_slab's_highest_atom_but_H_ang": [1.94, 2.02, 2.01, 1.92], "largest_move_of_a_slab_atom_but_H_ang": 0.13, "bader_charge_e": 1.13, "atoms'_Hirshfeld_moments_muB": [1.8, 1.9, 1.9, 1.8], "moment_of_the_cell_muB": 7.3, "work_function_eV": 3.58, "binding_within_the_cluster_lifted_off_and_frozen_eV": 7.16, "binding_of_that_frozen_cluster_to_the_slab_eV": 0.8, "distance_to_its_periodic_image_ang": 8.2, "atoms_from_its_middle_ang": ["Co 0.98 0.60 -0.03", "Co -0.96 1.83 0.04", "Co 0.97 -1.82 0.04", "Co -0.99 -0.61 -0.05"], "nearest_slab_atoms_ang": ["C -0.58 2.48 -1.90", "C 0.65 -2.50 -1.91", "C 0.66 0.35 -2.09", "C -0.59 -0.37 -2.10", "C -1.82 1.76 -1.96", "C 1.90 -1.79 -1.96", "C 0.67 1.76 -1.96", "C -0.59 -1.79 -1.98", "C -1.82 0.34 -2.04", "C 1.90 -0.36 -2.03", "C -1.82 -2.50 -1.98", "C 1.90 2.48 -1.97", "C -3.05 -0.37 -2.02", "C -0.58 3.90 -1.92", "C 0.65 -3.93 -1.92", "C 3.12 0.35 -2.01", "C -3.05 2.48 -1.97", "C 3.12 -2.50 -1.96", "C -3.04 -1.79 -2.01", "C 3.12 1.77 -2.00"]}, "heaped": {"shape": "three-dimensional", "raised_atoms": 1, "distances_between_neighbours_ang": [2.26, 2.27, 2.27, 2.38, 2.39, 2.45], "each_atom's_nearest_in_the_slab_ang": ["C 3.81", "C 2.05, C 2.30", "C 2.05", "C 2.11, C 2.14, C 2.19, C 2.28, C 2.28, C 2.34"], "heights_over_the_clean_slab's_highest_atom_but_H_ang": [3.56, 1.91, 1.94, 1.57], "largest_move_of_a_slab_atom_but_H_ang": 0.2, "bader_charge_e": 1.03, "atoms'_Hirshfeld_moments_muB": [1.9, 1.7, 1.8, 1.5], "moment_of_the_cell_muB": 6.8, "work_function_eV": 3.24, "binding_within_the_cluster_lifted_off_and_frozen_eV": 7.08, "binding_of_that_frozen_cluster_to_the_slab_eV": 1.87, "distance_to_its_periodic_image_ang": 10.1, "atoms_from_its_middle_ang": ["Co -0.08 -0.23 1.32", "Co 1.42 0.21 -0.33", "Co -0.75 1.19 -0.31", "Co -0.58 -1.16 -0.68"], "nearest_slab_atoms_ang": ["C 1.85 -0.02 -2.32", "C -0.62 1.41 -2.34", "C -0.63 -0.03 -2.45", "C 0.61 -0.74 -2.41", "C -1.87 -0.74 -2.40", "C 0.61 -2.17 -2.34", "C -1.86 -2.15 -2.29", "C 1.85 1.40 -2.25", "C -0.62 -2.87 -2.28", "C -1.86 2.11 -2.25", "C 0.61 2.12 -2.27", "C 3.08 -0.74 -2.26", "C -3.09 1.39 -2.28", "C 3.08 2.11 -2.22", "C -1.85 3.53 -2.21", "C -3.10 -0.02 -2.34", "C 0.61 3.53 -2.23", "C 1.85 -2.87 -2.28"]}}, "lone_adatom": {"binding_against_the_free_atom_eV": {"r²SCAN+rVV10": 0.81, "PBEsol": 1.77, "rev-vdW-DF2": 1.15}, "in_r²SCAN+rVV10": {"each_atom's_nearest_in_the_slab_ang": ["C 2.24, C 2.25, C 2.25, C 2.26, C 2.26, C 2.26"], "heights_over_the_clean_slab's_highest_atom_but_H_ang": [1.73], "largest_move_of_a_slab_atom_but_H_ang": 0.02, "bader_charge_e": 0.37, "atoms'_Hirshfeld_moments_muB": [2.6], "moment_of_the_cell_muB": 2.7, "work_function_eV": 4.11}}, "free_atom's_unpaired_electrons": {"r²SCAN+rVV10": 3.0, "PBEsol": 3.0, "rev-vdW-DF2": 3.0}, "bulk_metal_cohesive_energy_eV": {"r²SCAN+rVV10": 4.89, "PBEsol": 5.82, "rev-vdW-DF2": 5.17}, "fcc_Co_over_the_hcp_that_is_the_reference_eV": {"r²SCAN+rVV10": -0.04, "PBEsol": 0.02, "rev-vdW-DF2": 0.02}, "clean_slab_in_r²SCAN+rVV10": {"work_function_eV": 4.27}, "other_runs": "Those of the lone adatom, the clean slab and the other references are in this pair's record of two atoms, and each smaller cluster's in its own.", "run_times": ["relaxations with a learned potential, and not DFT, 5 runs (54 atoms): 1 to 20 s each on one shared H100.", "search for a cluster's structures on the learned potential PET-MAD-S v1.6.0 (54 atoms): 172 s on 8 vCPUs (AMD EPYC).", "search for a cluster's structures on the learned potential PET-OMat-S v1.0.0 (54 atoms): 291 s on 8 vCPUs (AMD EPYC).", "r²SCAN+rVV10 points of a first look at a cluster, in the DFT code, 12 runs (54 atoms): 63 to 168 s each on 8 vCPUs (AMD EPYC, Intel Xeon).", "r²SCAN+rVV10 points of a first look at a cluster (first steps chosen on PET-MAD-S v1.6.0, corrected to them), in the DFT code, 4 runs (54 atoms): 86 to 152 s each on 8 vCPUs (AMD EPYC).", "r²SCAN+rVV10 points of a first look at a cluster (first steps chosen on PET-OMat-S v1.0.0, corrected to them), in the DFT code, 2 runs (54 atoms): 131 to 160 s each on 8 vCPUs (AMD EPYC).", "r²SCAN+rVV10 points that relax a cluster (first steps chosen on PET-MAD-S v1.6.0, corrected to them), in the DFT code (54 atoms): 322 s on 8 vCPUs (AMD EPYC).", "r²SCAN+rVV10 points that relax a cluster (first steps chosen on PET-OMat-S v1.0.0, corrected to them), in the DFT code (54 atoms): 163 s on 8 vCPUs (AMD EPYC).", "r²SCAN+rVV10 points that relax a cluster, in the DFT code, 6 runs (54 atoms): 123 to 394 s each on 8 vCPUs (AMD EPYC).", "r²SCAN+rVV10 points that relax a cluster, with the search for lower states (first steps chosen on PET-OMat-S v1.0.0, corrected to them), in the DFT code (54 atoms): 1,092 s on 16 vCPUs (AMD EPYC).", "r²SCAN+rVV10 points that relax a cluster, with the search for lower states, in the DFT code, 3 runs (54 atoms): 393 to 991 s each on 16 vCPUs (AMD EPYC).", "PBEsol points that relax a cluster, with the search for lower states (first steps chosen on PET-OMat-S v1.0.0, corrected to them), in the DFT code (54 atoms): 386 s on 16 vCPUs (AMD EPYC).", "rev-vdW-DF2 points that relax a cluster, with the search for lower states (first steps chosen on PET-OMat-S v1.0.0, corrected to them), in the DFT code (54 atoms): 579 s on 16 vCPUs (AMD EPYC).", "r²SCAN+rVV10 single points of a cluster lifted off its slab, with the search for lower states, in the DFT code, 2 runs (4 atoms): 578 to 617 s each on 8 vCPUs (AMD EPYC).", "PBEsol points that relax a cluster, with the search for lower states, in the DFT code (54 atoms): 387 s on 16 vCPUs (AMD EPYC).", "rev-vdW-DF2 points that relax a cluster, with the search for lower states, in the DFT code, 2 runs (54 atoms): 167 to 548 s each on 16 vCPUs (AMD EPYC)."]}